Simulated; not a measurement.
{"series": "Reactions of SiHCl3 in the gas: abstraction at Si–Cl", "what_changes": "the other molecule", "about": "These values are gathered from the members' own records, and the series may have further members that aren't given here. A pair of members is compared in the methods that have both. The methods disagree on it if two put it in opposite orders, each by more than any stated margin, and it's otherwise too close to tell if one is within that margin. Signs are counted likewise. A percentage is null where the mean size is within the margin. Agreement between methods doesn't show that they're right.", "quantities": [{"quantity": "the reaction's enthalpy at 298 K, in kJ/mol", "methods_and_checks": ["Single points in def2-TZVPD in PySCF, on ωB97X-D3(BJ) structures (or in a few cases ωB97X-V's) that the learned potential OrbMol-v2 proposed, with harmonic thermal terms. Each is one reaction of free molecules in the gas, which was listed by rule, and the pair may react faster in another way. Against measurements on small molecules, ωB97M-V missed three of our five marks. Its reaction enthalpies are off by 7 kJ/mol on average (8%) in 27 cases with no transition metal, which passed, and by 20 (24%) in 14 with one, which missed. Its 16 rates of abstraction are off threefold on average, which passed. Its 12 other rates are off twentyfold, and their changes between like cases by 106%, which missed. The worst are its only two of transition metals: Ti(NMe2)4 with NH3 is ten million times too slow, for no known reason, and Fe(CO)4 with H2, which changes spin, 20,000 times too fast. Its 20 activation energies are off by 7 kJ/mol (42%), which missed. In that order CCSD(T), which lacks that Ti case, is off by 6%, 16%, elevenfold, eightfold and 21%. Four more cases have no calculated rate. Nearly all the rates are of silanes and germanes, and none is of Mo, W, Ru, Rh or Ir, nor of an exchange between centres, a silylation, an addition to an oxo or a transfer of O."], "members": [{"member": "SiHCl3 + CH3 → SiHCl2 + CH3Cl", "ωB97M-V": 113.6, "PW6B95-D3(BJ)": 101.8, "PBE0-D3(BJ)": 101.2, "r²SCAN-D4": 114.8}, {"member": "SiHCl3 + GeH3 → SiHCl2 + GeH3Cl", "ωB97M-V": 60.5, "PW6B95-D3(BJ)": 47.5, "PBE0-D3(BJ)": 47.0, "r²SCAN-D4": 48.8}, {"member": "SiHCl3 + H → SiHCl2 + HCl", "ωB97M-V": 37.3, "PW6B95-D3(BJ)": 27.9, "PBE0-D3(BJ)": 29.2, "r²SCAN-D4": 23.7}, {"member": "SiHCl3 + SiCl3 → SiHCl2 + SiCl4", "ωB97M-V": 4.3, "PW6B95-D3(BJ)": 6.5, "PBE0-D3(BJ)": 5.7, "r²SCAN-D4": 6.6}, {"member": "SiHCl3 + SiH3 → SiHCl2 + SiH3Cl", "ωB97M-V": 6.9, "PW6B95-D3(BJ)": 1.9, "PBE0-D3(BJ)": 5.1, "r²SCAN-D4": 6.3}], "agreement": {"margin": 4.0, "all methods": {"on_each_member's_sign": {"agree": 4, "disagree": 0, "too_close_to_tell": 1}, "on_each_pair's_order": {"agree": 9, "disagree": 0, "too_close_to_tell": 1}}, "PW6B95-D3(BJ) against ωB97M-V": {"on_each_member's_sign": {"agree": 4, "disagree": 0, "too_close_to_tell": 1}, "on_each_pair's_order": {"agree": 9, "disagree": 0, "too_close_to_tell": 1}, "mean_difference": -7.4, "mean_absolute_difference_as_percent_of_the_mean_size": 18.6, "mean_absolute_difference_in_changes_between_members_as_percent_of_their_mean_size": 13.7}, "PBE0-D3(BJ) against ωB97M-V": {"on_each_member's_sign": {"agree": 5, "disagree": 0}, "on_each_pair's_order": {"agree": 9, "disagree": 0, "too_close_to_tell": 1}, "mean_difference": -6.88, "mean_absolute_difference_as_percent_of_the_mean_size": 16.7, "mean_absolute_difference_in_changes_between_members_as_percent_of_their_mean_size": 14.8}, "r²SCAN-D4 against ωB97M-V": {"on_each_member's_sign": {"agree": 5, "disagree": 0}, "on_each_pair's_order": {"agree": 9, "disagree": 0, "too_close_to_tell": 1}, "mean_difference": -4.48, "mean_absolute_difference_as_percent_of_the_mean_size": 13.2, "mean_absolute_difference_in_changes_between_members_as_percent_of_their_mean_size": 16.4}}}, {"quantity": "the enthalpy of the fastest path's highest saddle over the free reactants at 298 K, in kJ/mol", "methods_and_checks": ["Single points in def2-TZVPD in PySCF, on ωB97X-D3(BJ) structures (or in a few cases ωB97X-V's) that the learned potential OrbMol-v2 proposed, with harmonic thermal terms. Each is one reaction of free molecules in the gas, which was listed by rule, and the pair may react faster in another way. Against measurements on small molecules, ωB97M-V missed three of our five marks. Its reaction enthalpies are off by 7 kJ/mol on average (8%) in 27 cases with no transition metal, which passed, and by 20 (24%) in 14 with one, which missed. Its 16 rates of abstraction are off threefold on average, which passed. Its 12 other rates are off twentyfold, and their changes between like cases by 106%, which missed. The worst are its only two of transition metals: Ti(NMe2)4 with NH3 is ten million times too slow, for no known reason, and Fe(CO)4 with H2, which changes spin, 20,000 times too fast. Its 20 activation energies are off by 7 kJ/mol (42%), which missed. In that order CCSD(T), which lacks that Ti case, is off by 6%, 16%, elevenfold, eightfold and 21%. Four more cases have no calculated rate. Nearly all the rates are of silanes and germanes, and none is of Mo, W, Ru, Rh or Ir, nor of an exchange between centres, a silylation, an addition to an oxo or a transfer of O."], "members": [{"member": "SiHCl3 + CH3 → SiHCl2 + CH3Cl", "ωB97M-V": 139.3, "PW6B95-D3(BJ)": 120.0, "PBE0-D3(BJ)": 115.5, "r²SCAN-D4": 118.6}, {"member": "SiHCl3 + GeH3 → SiHCl2 + GeH3Cl", "ωB97M-V": 96.9, "PW6B95-D3(BJ)": 74.8, "PBE0-D3(BJ)": 70.3, "r²SCAN-D4": 67.8}, {"member": "SiHCl3 + H → SiHCl2 + HCl", "ωB97M-V": 77.0, "PW6B95-D3(BJ)": 59.7, "PBE0-D3(BJ)": 60.2, "r²SCAN-D4": 48.7}, {"member": "SiHCl3 + SiCl3 → SiHCl2 + SiCl4", "ωB97M-V": 75.1, "PW6B95-D3(BJ)": 64.7, "PBE0-D3(BJ)": 58.5, "r²SCAN-D4": 55.3}, {"member": "SiHCl3 + SiH3 → SiHCl2 + SiH3Cl", "ωB97M-V": 77.0, "PW6B95-D3(BJ)": 60.7, "PBE0-D3(BJ)": 59.1, "r²SCAN-D4": 64.5}], "agreement": {"margin": 4.0, "all methods": {"on_each_member's_sign": {"agree": 5, "disagree": 0}, "on_each_pair's_order": {"agree": 6, "disagree": 0, "too_close_to_tell": 4}}, "PW6B95-D3(BJ) against ωB97M-V": {"on_each_member's_sign": {"agree": 5, "disagree": 0}, "on_each_pair's_order": {"agree": 7, "disagree": 0, "too_close_to_tell": 3}, "mean_difference": -17.1, "mean_absolute_difference_as_percent_of_the_mean_size": 18.4, "mean_absolute_difference_in_changes_between_members_as_percent_of_their_mean_size": 17.8}, "PBE0-D3(BJ) against ωB97M-V": {"on_each_member's_sign": {"agree": 5, "disagree": 0}, "on_each_pair's_order": {"agree": 7, "disagree": 0, "too_close_to_tell": 3}, "mean_difference": -20.3, "mean_absolute_difference_as_percent_of_the_mean_size": 21.9, "mean_absolute_difference_in_changes_between_members_as_percent_of_their_mean_size": 18.2}, "r²SCAN-D4 against ωB97M-V": {"on_each_member's_sign": {"agree": 5, "disagree": 0}, "on_each_pair's_order": {"agree": 6, "disagree": 0, "too_close_to_tell": 4}, "mean_difference": -22.1, "mean_absolute_difference_as_percent_of_the_mean_size": 23.7, "mean_absolute_difference_in_changes_between_members_as_percent_of_their_mean_size": 28.1}}}]}